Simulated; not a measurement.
{"series": "On fluorinated monoclinic HfO₂(-111), with 18.3 F per nm², one Hf atom takes one THF after another", "what_changes": "their number", "about": "These values are gathered from the members' own records, and the series may have further members that aren't given here. A pair of members is compared in the methods that have both. The methods disagree on it if two put it in opposite orders, each by more than any stated margin, and it's otherwise too close to tell if one is within that margin. Signs are counted likewise. A percentage is null where the mean size is within the margin. Agreement between methods doesn't show that they're right.", "quantities": [{"quantity": "the energy to take up the last ligand, in eV", "methods_and_checks": ["A model of a step in thermal atomic layer etching. Materials and reagents are varied systematically, so this pair needn't be a known or workable etch. Each value is the energy of its equation's right side less the left, so a large positive one is a very unfavourable step. What isn't in square brackets is a gas. Each gas is the one written molecule, though some would condense or form dimers, as those of Al and Ga do strongly. Plane-wave PAW DFT, with no zero-point terms. Learned potentials proposed the structures, r²SCAN+rVV10 converged them, and any other method is a single point on those. RPBE has no dispersion term, so can put a state that dispersion binds, as it does a large adsorbed molecule, far too high. This sort of step hasn't been checked against measurements on surfaces. With two or more ligands on the atom, one search alone can miss a far lower form. "], "members": [{"member": "1", "note": "[surface] + THF → [Hf with 1 THF]. It starts from a rebuilt surface, 1.19 eV below the prepared one in r²SCAN+rVV10, in which the Hf atom has already come out onto the surface, 6.3 Å from its site, and has 6 F as neighbours. An O and an F have also traded sites 8 Å from that atom, which gives 0.2 eV of that gain. With 1 THF, 1 of the surface's own O has changed site. That state's energy includes this, on which the methods can differ much. THF is tetrahydrofuran. The whole face can rebuild to a lower form. Its own record lists a doubt.", "r²SCAN+rVV10": -1.97, "HSE06-D3(BJ)": -1.77, "rev-vdW-DF2": -1.55, "RPBE": -0.04, "ωB97M-V": -1.98}, {"member": "2", "note": "[Hf with 1 THF] + THF → [Hf with 2 THF]. It starts from a rebuilt surface, 1.19 eV below the prepared one in r²SCAN+rVV10, in which the Hf atom has already come out onto the surface, 6.3 Å from its site, and has 6 F as neighbours. An O and an F have also traded sites 8 Å from that atom, which gives 0.2 eV of that gain. With 1 THF, 1 of the surface's own O has changed site. That state's energy includes this, on which the methods can differ much. With 2 THF, 1 of the surface's own O has changed site. That state's energy includes this, on which the methods can differ much. THF is tetrahydrofuran. The whole face can rebuild to a lower form. Its own record lists a doubt.", "r²SCAN+rVV10": -1.29, "HSE06-D3(BJ)": -1.19, "rev-vdW-DF2": -1.05, "RPBE": -0.03, "ωB97M-V": -1.33}], "agreement": {"margin": 0.03, "all methods but RPBE": {"on_each_member's_sign": {"agree": 2, "disagree": 0}, "on_each_pair's_order": {"agree": 1, "disagree": 0}}, "all methods": {"on_each_member's_sign": {"agree": 1, "disagree": 0, "too_close_to_tell": 1}, "on_each_pair's_order": {"agree": 0, "disagree": 0, "too_close_to_tell": 1}}, "HSE06-D3(BJ) against r²SCAN+rVV10": {"on_each_member's_sign": {"agree": 2, "disagree": 0}, "on_each_pair's_order": {"agree": 1, "disagree": 0}, "mean_difference": 0.15, "mean_absolute_difference_as_percent_of_the_mean_size": 9.2, "mean_absolute_difference_in_changes_between_members_as_percent_of_their_mean_size": 14.7}, "rev-vdW-DF2 against r²SCAN+rVV10": {"on_each_member's_sign": {"agree": 2, "disagree": 0}, "on_each_pair's_order": {"agree": 1, "disagree": 0}, "mean_difference": 0.33, "mean_absolute_difference_as_percent_of_the_mean_size": 20.2, "mean_absolute_difference_in_changes_between_members_as_percent_of_their_mean_size": 26.5}, "ωB97M-V against r²SCAN+rVV10": {"on_each_member's_sign": {"agree": 2, "disagree": 0}, "on_each_pair's_order": {"agree": 1, "disagree": 0}, "mean_difference": -0.025, "mean_absolute_difference_as_percent_of_the_mean_size": 1.5, "mean_absolute_difference_in_changes_between_members_as_percent_of_their_mean_size": 4.4}, "RPBE against r²SCAN+rVV10": {"on_each_member's_sign": {"agree": 1, "disagree": 0, "too_close_to_tell": 1}, "on_each_pair's_order": {"agree": 0, "disagree": 0, "too_close_to_tell": 1}, "mean_difference": 1.59, "mean_absolute_difference_as_percent_of_the_mean_size": 97.9, "mean_absolute_difference_in_changes_between_members_as_percent_of_their_mean_size": 98.5}}}, {"quantity": "the energy for the atom to leave with its ligands, in eV", "methods_and_checks": ["A model of a step in thermal atomic layer etching. Materials and reagents are varied systematically, so this pair needn't be a known or workable etch. Each value is the energy of its equation's right side less the left, so a large positive one is a very unfavourable step. What isn't in square brackets is a gas. Each gas is the one written molecule, though some would condense or form dimers, as those of Al and Ga do strongly. Plane-wave PAW DFT, with no zero-point terms. Learned potentials proposed the structures, r²SCAN+rVV10 converged them, and any other method is a single point on those. RPBE has no dispersion term, so can put a state that dispersion binds, as it does a large adsorbed molecule, far too high. This sort of step hasn't been checked against measurements on surfaces. With two or more ligands on the atom, one search alone can miss a far lower form. "], "members": [{"member": "1", "note": "[Hf with 1 THF] → [vacancy] + HfF₄(THF). It starts from a rebuilt surface, 1.19 eV below the prepared one in r²SCAN+rVV10, in which the Hf atom has already come out onto the surface, 6.3 Å from its site, and has 6 F as neighbours. An O and an F have also traded sites 8 Å from that atom, which gives 0.2 eV of that gain. With 1 THF, 1 of the surface's own O has changed site. That state's energy includes this, on which the methods can differ much. The whole face can rebuild to a lower form. Its own record lists a doubt.", "r²SCAN+rVV10": 3.64, "HSE06-D3(BJ)": 3.38, "rev-vdW-DF2": 2.81, "RPBE": 0.55, "ωB97M-V": 3.76}, {"member": "2", "note": "[Hf with 2 THF] → [vacancy] + HfF₄(THF)₂. It starts from a rebuilt surface, 1.19 eV below the prepared one in r²SCAN+rVV10, in which the Hf atom has already come out onto the surface, 6.3 Å from its site, and has 6 F as neighbours. An O and an F have also traded sites 8 Å from that atom, which gives 0.2 eV of that gain. With 2 THF, 1 of the surface's own O has changed site. That state's energy includes this, on which the methods can differ much. The whole face can rebuild to a lower form. Its own record lists a doubt.", "r²SCAN+rVV10": 3.96, "HSE06-D3(BJ)": 3.75, "rev-vdW-DF2": 3.06, "RPBE": 0.27, "ωB97M-V": 4.1}], "agreement": {"margin": 0.03, "all methods but RPBE": {"on_each_member's_sign": {"agree": 2, "disagree": 0}, "on_each_pair's_order": {"agree": 1, "disagree": 0}}, "all methods": {"on_each_member's_sign": {"agree": 2, "disagree": 0}, "on_each_pair's_order": {"agree": 0, "disagree": 1}}, "HSE06-D3(BJ) against r²SCAN+rVV10": {"on_each_member's_sign": {"agree": 2, "disagree": 0}, "on_each_pair's_order": {"agree": 1, "disagree": 0}, "mean_difference": -0.235, "mean_absolute_difference_as_percent_of_the_mean_size": 6.2, "mean_absolute_difference_in_changes_between_members_as_percent_of_their_mean_size": 15.6}, "rev-vdW-DF2 against r²SCAN+rVV10": {"on_each_member's_sign": {"agree": 2, "disagree": 0}, "on_each_pair's_order": {"agree": 1, "disagree": 0}, "mean_difference": -0.865, "mean_absolute_difference_as_percent_of_the_mean_size": 22.8, "mean_absolute_difference_in_changes_between_members_as_percent_of_their_mean_size": 21.9}, "ωB97M-V against r²SCAN+rVV10": {"on_each_member's_sign": {"agree": 2, "disagree": 0}, "on_each_pair's_order": {"agree": 1, "disagree": 0}, "mean_difference": 0.13, "mean_absolute_difference_as_percent_of_the_mean_size": 3.4, "mean_absolute_difference_in_changes_between_members_as_percent_of_their_mean_size": 6.3}, "RPBE against r²SCAN+rVV10": {"on_each_member's_sign": {"agree": 2, "disagree": 0}, "on_each_pair's_order": {"agree": 0, "disagree": 1}, "mean_difference": -3.39, "mean_absolute_difference_as_percent_of_the_mean_size": 89.2, "mean_absolute_difference_in_changes_between_members_as_percent_of_their_mean_size": 187.5}}}, {"quantity": "the energy of the whole removal from this site, in eV", "methods_and_checks": ["A model of a step in thermal atomic layer etching. Materials and reagents are varied systematically, so this pair needn't be a known or workable etch. Each value is the energy of its equation's right side less the left, so a large positive one is a very unfavourable step. What isn't in square brackets is a gas. Each gas is the one written molecule, though some would condense or form dimers, as those of Al and Ga do strongly. Plane-wave PAW DFT, with no zero-point terms. Learned potentials proposed the structures, r²SCAN+rVV10 converged them, and any other method is a single point on those. RPBE has no dispersion term, so can put a state that dispersion binds, as it does a large adsorbed molecule, far too high. This sort of step hasn't been checked against measurements on surfaces. With two or more ligands on the atom, one search alone can miss a far lower form. "], "members": [{"member": "1", "note": "[surface] + THF → [vacancy] + HfF₄(THF). It starts from a rebuilt surface, 1.19 eV below the prepared one in r²SCAN+rVV10, in which the Hf atom has already come out onto the surface, 6.3 Å from its site, and has 6 F as neighbours. An O and an F have also traded sites 8 Å from that atom, which gives 0.2 eV of that gain. The whole face can rebuild to a lower form. Its own record lists a doubt.", "r²SCAN+rVV10": 1.67, "HSE06-D3(BJ)": 1.62, "rev-vdW-DF2": 1.26, "RPBE": 0.51, "ωB97M-V": 1.77}, {"member": "2", "note": "[surface] + 2 THF → [vacancy] + HfF₄(THF)₂. It starts from a rebuilt surface, 1.19 eV below the prepared one in r²SCAN+rVV10, in which the Hf atom has already come out onto the surface, 6.3 Å from its site, and has 6 F as neighbours. An O and an F have also traded sites 8 Å from that atom, which gives 0.2 eV of that gain. The whole face can rebuild to a lower form. Its own record lists a doubt.", "r²SCAN+rVV10": 0.7, "HSE06-D3(BJ)": 0.79, "rev-vdW-DF2": 0.46, "RPBE": 0.2, "ωB97M-V": 0.79}], "agreement": {"margin": 0.03, "all methods but RPBE": {"on_each_member's_sign": {"agree": 2, "disagree": 0}, "on_each_pair's_order": {"agree": 1, "disagree": 0}}, "all methods": {"on_each_member's_sign": {"agree": 2, "disagree": 0}, "on_each_pair's_order": {"agree": 1, "disagree": 0}}, "HSE06-D3(BJ) against r²SCAN+rVV10": {"on_each_member's_sign": {"agree": 2, "disagree": 0}, "on_each_pair's_order": {"agree": 1, "disagree": 0}, "mean_difference": 0.02, "mean_absolute_difference_as_percent_of_the_mean_size": 5.9, "mean_absolute_difference_in_changes_between_members_as_percent_of_their_mean_size": 14.4}, "rev-vdW-DF2 against r²SCAN+rVV10": {"on_each_member's_sign": {"agree": 2, "disagree": 0}, "on_each_pair's_order": {"agree": 1, "disagree": 0}, "mean_difference": -0.325, "mean_absolute_difference_as_percent_of_the_mean_size": 27.4, "mean_absolute_difference_in_changes_between_members_as_percent_of_their_mean_size": 17.5}, "ωB97M-V against r²SCAN+rVV10": {"on_each_member's_sign": {"agree": 2, "disagree": 0}, "on_each_pair's_order": {"agree": 1, "disagree": 0}, "mean_difference": 0.095, "mean_absolute_difference_as_percent_of_the_mean_size": 8.0, "mean_absolute_difference_in_changes_between_members_as_percent_of_their_mean_size": 1.0}, "RPBE against r²SCAN+rVV10": {"on_each_member's_sign": {"agree": 2, "disagree": 0}, "on_each_pair's_order": {"agree": 1, "disagree": 0}, "mean_difference": -0.83, "mean_absolute_difference_as_percent_of_the_mean_size": 70.0, "mean_absolute_difference_in_changes_between_members_as_percent_of_their_mean_size": 68.0}}}]}